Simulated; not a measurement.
{"material": "P4₂/n Zr₃Ge(100) on Pnnm FeP₂(101)", "family": "metals on semiconductors and insulators", "design": {"substrate": "FeP2", "film": "Zr3Ge", "fit": 1}, "method": "One abrupt interface between two stoichiometric slabs in vacuum, at 0 K, with the film strained to the substrate. Indices are on the axes of each space group's standard setting. Each crystal was relaxed beforehand in r²SCAN+rVV10 in VASP. The learned potential PET-MAD ranked its faces and endings, and with D3 chose the arrangement, and but for magnetic metals and some other magnets set the film's thinning and inner displacements and each slab's far face, which DFT holds as they are. r²SCAN+rVV10 in our DFT code (PAW, 480 eV, dipole correction) relaxed up to 6 Å on each side of the interface, and the same atoms of each slab alone, for up to three pairs of endings. The values are those of the pair with the highest work of separation less the cost of its two cuts, which is the potential's less what the bare slabs gain in DFT. Band edges are those of the unstrained bulk crystals in HSE06, plus any spin–orbit shift from r²SCAN in VASP, lined up by the atoms' potentials in each slab's middle, and followed to the interface along any field there.", "check_against_measurements": {"summary": "The barriers were compared with published measurements on 249 pairs, whatever face was measured and with a pair's two barriers related by its measured gap, and were 0.45 eV off for electrons and 0.53 for holes (root mean square), with the largest misses on wide gaps. Their differences between two substrates under one metal beat predicting none, though for electrons only narrowly without the gaps of over 5 eV, but those between two metals on one substrate didn't: they were 0.44 eV off against 0.38, though 70% of those measured at 0.2 eV or more had the right sign. The works were compared with those of 62 pairs, mostly from liquid drops on ceramics or glass and then raised by 28% (the median by which the solid metals' calculated surface energies exceed their liquids' measured surface tensions), and were 0.76 J/m² too high on average, most of all on nitrides, SiC and diamond, and their differences were worse than predicting none (1.04 against 0.54 J/m²). The dipole is unchecked. Where two metals' barriers were calculated to differ by 0.65 eV or more, the measured difference was typically a third of that, so a ranking of metals is the calculation's, and may not hold in real contacts. The 25 electron barriers that were calculated at 0.6 eV or less, with 1.5 eV or more for holes, were 0.5 eV too low on average. About a fifth of the library was added after this comparison: most of its magnets, ordered alloys and semimetals, every crystal of over 24 atoms, and those with Pr, Nd or a noble gas. Eleven electron barriers with those metals, seven of them Cr's, were then 0.77 eV off, or 0.43 without Cr on BN, which was 2.2 eV too low. Three more were stopped unfinished.", "properties": {"electron barrier": {"bar": "missed, with an error in a change of substrate of 0.63 eV, against a bar of 0.40 and 1.31 for predicting no change", "least_change_taken_as_resolved": "0.65 eV"}, "hole barrier": {"bar": "missed, with an error in a change of substrate of 0.80 eV, against a bar of 0.40 and 1.71 for predicting no change", "least_change_taken_as_resolved": "0.8 eV"}}, "failed": {"a barrier's change between two metals on one substrate": "an error of 0.44 eV, against a bar of 0.40 and 0.38 for predicting no change", "work of separation": "an error in a change of 1.04 J/m², against a bar of 0.45 and 0.54 for predicting no change"}}, "known_limit": "Against measurements of liquid metals on crystals with a gap, this method's works of separation did worse than predicting no change. They are those of ideal, clean faces, and can be many times the measured ones, above all on diamond, SiC and nitrides.", "warnings": ["Only those faces of Zr₃Ge that have small cells were tried, so it may have one of lower energy.", "Nothing tests how far the two crystals would react in time, or whether this interface could be grown. Other faces, endings or oxygen contents can give very different values."], "caution": "Some of these results are doubtful; see the notes after them.", "substrate": {"formula": "FeP2", "space_group": "Pnnm", "lattice_lengths_A": [4.918, 5.621, 2.711], "face": "(101)", "cells_in_the_ending": 1, "outer_planes_before_relaxing": "P₂, Fe₂ at 0.4 Å, P₂ at 0.8 Å, P₂ at 2.4 Å", "on_the_relaxed_bare_face": "each element's outermost atom lies at a depth of 0.0 Å for P and 0.3 Å for Fe", "hse06_gap_eV": 1.61, "r2scan_rvv10_gap_without_spin_orbit_coupling_eV": 0.68, "spin_orbit_coupling_included": false, "bare_ionisation_energy_eV": 5.76, "bare_electron_affinity_eV": 4.15}, "film": {"formula": "Zr3Ge", "space_group": "P4_2/n", "lattice_lengths_A": [11.079, 11.079, 5.46], "face": "(100)", "cells_in_the_ending": 1, "outer_planes_before_relaxing": "Zr₂, Zr at 0.6 Å, ZrGe at 1.2 Å, Zr at 1.5 Å", "on_the_relaxed_bare_face": "each element's outermost atom lies at a depth of 0.0 Å for Zr and 1.0 Å for Ge", "note": "The lattice lengths are the unstrained crystal's, and the bare levels the strained film's.", "bare_work_function_eV": 3.48}, "fit": "1 cell of Zr₃Ge(100) on 2 of FeP₂(101), with [001] along [10-1], in 63.1 Å² and 168 atoms; the film is strained by +2.9% and +1.5% in the plane and −1.7% along its normal", "values": {"electron_barrier_eV": 0.58, "hole_barrier_eV": 1.04, "work_of_separation_J_per_m2": 4.18, "shortest_distance_across_A": 2.47, "interface_dipole_eV": -1.25}, "standard_errors": {}, "definitions": {"electron_barrier_eV": "The substrate's conduction edge less the Fermi level.", "hole_barrier_eV": "The Fermi level less the substrate's valence edge.", "work_of_separation_J_per_m2": "The energy to part the interface into two relaxed slabs, with the film still strained.", "shortest_distance_across_A": "The shortest distance between an atom of the substrate and one of the film.", "interface_dipole_eV": "How far joining raises the film's levels against the substrate's, from where a common vacuum level puts them."}, "search": ["the learned potential PET-MAD, with D3's dispersion, relaxed 48 placings of 3 pairs of endings, and has a work of separation of 4.23 J/m² for this one", "FeP₂ ends, before relaxing and in one cell of its face, in P₂, Fe₂ at 0.4 Å, P₂ at 0.8 Å, P₂ at 2.4 Å", "Zr₃Ge ends, before relaxing and in one cell of its face, in Zr₂, Zr at 0.6 Å, ZrGe at 1.2 Å, Zr at 1.5 Å"], "other_endings": ["in the same DFT with Zr₃Ge ending in ZrGe, Zr₂ at 0.7 Å, Zr at 1.3 Å, ZrGe at 1.8 Å, which ranks 0.41 J/m² behind: electron barrier 0.82 eV, hole barrier 0.80 eV, dipole −1.39 eV and work of separation 3.73 J/m², with a bare work function of 3.58 eV for Zr₃Ge and Ge–Fe nearest across (its joined cell's furthest atom, of Zr, moved 0.74 Å; less sure, for a field in a slab and states deep in a bare slab's gap)", "in the same DFT with Zr₃Ge ending in ZrGe, ZrGe at 0.8 Å, Zr₂ at 1.5 Å, Zr at 2.0 Å, which ranks 0.79 J/m² behind: electron barrier 0.55 eV, hole barrier 1.06 eV, dipole −1.03 eV and work of separation 3.40 J/m², with a bare work function of 3.67 eV for Zr₃Ge and Ge–P nearest across (its joined cell's furthest atom, of Zr, moved 1.02 Å; less sure, for a field in a slab and states deep in a bare slab's gap)"], "bonding": "shortest distance across 2.47 Å (Zr–P, the film's atom first); contacts within 1.17 times their covalent radii and 0.7 Å of both atoms' shortest: Zr–P 23.8 per nm² at 2.47–3.09 Å, Zr–Fe 11.1 per nm² at 2.61–3.15 Å, Ge–Fe 1.6 per nm² at 2.74 Å", "structure": {"cell_A": [[5.616, 0.0, 0.0], [0.0, 11.242, 0.0], [0.0, 0.0, 51.84]], "symbols": "P P Fe Fe P P P P Fe Fe P P P P Fe Fe P P P P Fe Fe P P P P Fe Fe P P P P Fe Fe P P P P Fe Fe P P P P Fe Fe P P P P Fe Fe P P P P Fe Fe P P P P Fe Fe P P P P Fe Fe P P P P Fe Fe P P P P Fe Fe P P P P Fe Fe P P P P Fe Fe P P P P Fe Fe P P P P Fe Fe P P P P Fe Fe P P P P Fe Fe P P Ge Zr Zr Ge Zr Zr Zr Zr Ge Zr Zr Ge Zr Zr Zr Zr Ge Zr Zr Ge Zr Zr Zr Zr Ge Zr Zr Ge Zr Zr Zr Zr Ge Zr Zr Ge Zr Zr Zr Zr Ge Zr Zr Ge Zr Zr Zr Zr", "substrate_atoms": 120, "positions_from_the_learned_potential_A": [[5.4, 3.59, 6.67], [2.59, 4.85, 6.67], [0.58, 11.19, 7.02], [3.39, 2.87, 7.02], [1.34, 2.06, 7.16], [4.14, 0.76, 7.16], [4.11, 3.54, 8.91], [1.31, 4.9, 8.91], [4.84, 0.01, 9.32], [2.03, 2.8, 9.32], [5.6, 2.06, 9.7], [2.79, 0.75, 9.7], [2.81, 3.55, 11.26], [5.62, 4.89, 11.26], [3.54, 0.0, 11.67], [0.74, 2.81, 11.67], [4.28, 2.08, 12.07], [1.47, 0.73, 12.07], [1.5, 3.55, 13.63], [4.31, 4.89, 13.63], [2.24, 0.0, 14.04], [5.04, 2.81, 14.04], [2.97, 2.08, 14.44], [0.16, 0.73, 14.44], [0.19, 3.55, 16.01], [3.0, 4.89, 16.01], [0.93, 0.0, 16.41], [3.73, 2.81, 16.41], [1.66, 2.08, 16.82], [4.47, 0.73, 16.82], [4.5, 3.55, 18.38], [1.69, 4.89, 18.38], [5.23, 0.0, 18.79], [2.43, 2.81, 18.79], [0.35, 2.08, 19.19], [3.16, 0.73, 19.19], [3.19, 3.55, 20.76], [0.38, 4.89, 20.76], [3.93, 0.0, 21.16], [1.12, 2.81, 21.16], [4.66, 2.08, 21.57], [1.85, 0.73, 21.57], [1.88, 3.55, 23.13], [4.69, 4.89, 23.13], [2.62, 0.0, 23.54], [5.42, 2.81, 23.54], [3.36, 2.1, 23.97], [0.55, 0.75, 23.91], [0.6, 3.54, 25.54], [3.41, 4.88, 25.56], [1.36, 0.01, 25.83], [4.16, 2.83, 25.96], [2.08, 2.08, 26.36], [4.91, 0.77, 26.27], [4.9, 3.5, 28.07], [1.99, 4.84, 28.02], [0.01, 11.23, 28.17], [2.8, 2.72, 28.39], [0.74, 2.0, 28.95], [3.58, 0.64, 28.58], [5.4, 9.22, 6.67], [2.59, 10.47, 6.67], [0.58, 5.57, 7.02], [3.39, 8.49, 7.02], [1.34, 7.68, 7.16], [4.14, 6.38, 7.16], [4.11, 9.16, 8.91], [1.31, 10.52, 8.91], [4.84, 5.63, 9.32], [2.03, 8.43, 9.32], [5.6, 7.69, 9.7], [2.79, 6.37, 9.7], [2.81, 9.17, 11.26], [5.62, 10.51, 11.26], [3.54, 5.62, 11.67], [0.74, 8.43, 11.67], [4.28, 7.7, 12.07], [1.47, 6.36, 12.07], [1.5, 9.17, 13.63], [4.31, 10.51, 13.63], [2.24, 5.62, 14.04], [5.04, 8.43, 14.04], [2.97, 7.7, 14.44], [0.16, 6.36, 14.44], [0.19, 9.17, 16.01], [3.0, 10.51, 16.01], [0.93, 5.62, 16.41], [3.73, 8.43, 16.41], [1.66, 7.7, 16.82], [4.47, 6.36, 16.82], [4.5, 9.17, 18.38], [1.69, 10.51, 18.38], [5.23, 5.62, 18.79], [2.43, 8.43, 18.79], [0.35, 7.7, 19.19], [3.16, 6.36, 19.19], [3.19, 9.17, 20.76], [0.38, 10.51, 20.76], [3.93, 5.62, 21.16], [1.12, 8.43, 21.16], [4.66, 7.7, 21.57], [1.85, 6.36, 21.57], [1.88, 9.17, 23.13], [4.69, 10.51, 23.13], [2.62, 5.62, 23.54], [5.42, 8.43, 23.54], [3.36, 7.68, 23.9], [0.56, 6.34, 23.96], [0.64, 9.16, 25.4], [3.44, 10.53, 25.41], [1.35, 5.6, 25.97], [4.15, 8.43, 25.81], [2.09, 7.67, 26.24], [4.88, 6.35, 26.36], [4.9, 9.25, 27.61], [2.06, 10.47, 27.71], [5.6, 5.68, 28.39], [2.79, 8.48, 28.14], [0.7, 7.82, 28.53], [3.58, 6.6, 28.88], [3.08, 7.64, 45.11], [0.44, 8.4, 45.17], [0.49, 0.36, 44.7], [3.43, 1.16, 44.68], [2.0, 5.39, 44.09], [4.73, 3.42, 43.76], [3.14, 9.9, 43.62], [4.71, 6.83, 43.05], [0.27, 9.62, 42.8], [1.86, 2.34, 42.76], [4.62, 0.87, 41.94], [0.61, 4.84, 41.84], [1.87, 7.58, 41.78], [3.36, 4.69, 41.19], [1.7, 10.98, 40.79], [4.44, 8.86, 40.52], [3.0, 2.13, 40.07], [0.23, 2.87, 39.93], [0.23, 6.0, 39.34], [3.0, 6.75, 39.2], [4.42, 0.01, 38.74], [1.62, 9.11, 38.47], [3.37, 4.15, 38.1], [1.76, 1.23, 37.65], [0.61, 3.98, 37.4], [4.58, 8.02, 37.29], [1.85, 6.47, 36.53], [0.2, 10.51, 36.42], [4.67, 2.03, 36.17], [3.06, 10.35, 35.72], [4.81, 5.38, 35.35], [2.01, 3.24, 35.09], [3.45, 7.72, 34.64], [0.6, 8.44, 34.59], [0.56, 0.47, 33.86], [3.4, 1.18, 33.66], [2.02, 5.6, 33.28], [4.83, 3.53, 33.04], [3.09, 9.77, 32.76], [4.64, 6.79, 32.2], [0.29, 9.52, 32.18], [1.77, 2.46, 31.61], [4.58, 1.07, 30.92], [0.67, 4.93, 30.89], [1.8, 7.52, 30.77], [3.56, 4.48, 30.24], [1.68, 10.82, 30.22], [4.39, 9.21, 30.03]], "relaxed_positions_A": [[5.4, 3.59, 6.67], [2.59, 4.85, 6.67], [0.58, 11.19, 7.02], [3.39, 2.87, 7.02], [1.34, 2.06, 7.16], [4.14, 0.76, 7.16], [4.11, 3.54, 8.91], [1.31, 4.9, 8.91], [4.84, 0.01, 9.32], [2.03, 2.8, 9.32], [5.6, 2.06, 9.7], [2.79, 0.75, 9.7], [2.81, 3.55, 11.26], [5.62, 4.89, 11.26], [3.54, 0.0, 11.67], [0.74, 2.81, 11.67], [4.28, 2.08, 12.07], [1.47, 0.73, 12.07], [1.5, 3.55, 13.63], [4.31, 4.89, 13.63], [2.24, 0.0, 14.04], [5.04, 2.81, 14.04], [2.97, 2.08, 14.44], [0.16, 0.73, 14.44], [0.19, 3.55, 16.01], [3.0, 4.89, 16.01], [0.93, 0.0, 16.41], [3.73, 2.81, 16.41], [1.66, 2.08, 16.82], [4.47, 0.73, 16.82], [4.5, 3.55, 18.38], [1.69, 4.89, 18.38], [5.23, 0.0, 18.79], [2.43, 2.81, 18.79], [0.35, 2.08, 19.19], [3.16, 0.73, 19.19], [3.19, 3.55, 20.76], [0.38, 4.89, 20.76], [3.93, 0.0, 21.16], [1.12, 2.81, 21.16], [4.66, 2.08, 21.57], [1.85, 0.73, 21.57], [1.88, 3.55, 23.13], [4.69, 4.89, 23.13], [2.62, 0.0, 23.54], [5.42, 2.81, 23.54], [3.36, 2.09, 23.97], [0.55, 0.75, 23.92], [0.58, 3.54, 25.54], [3.39, 4.88, 25.56], [1.32, 0.02, 25.87], [4.14, 2.82, 25.97], [2.05, 2.08, 26.37], [4.88, 0.76, 26.29], [4.84, 3.52, 28.07], [1.87, 4.76, 27.99], [-0.04, 11.24, 28.22], [2.76, 2.75, 28.39], [0.7, 2.04, 29.0], [3.53, 0.68, 28.64], [5.4, 9.22, 6.67], [2.59, 10.47, 6.67], [0.58, 5.57, 7.02], [3.39, 8.49, 7.02], [1.34, 7.68, 7.16], [4.14, 6.38, 7.16], [4.11, 9.16, 8.91], [1.31, 10.52, 8.91], [4.84, 5.63, 9.32], [2.03, 8.43, 9.32], [5.6, 7.69, 9.7], [2.79, 6.37, 9.7], [2.81, 9.17, 11.26], [5.62, 10.51, 11.26], [3.54, 5.62, 11.67], [0.74, 8.43, 11.67], [4.28, 7.7, 12.07], [1.47, 6.36, 12.07], [1.5, 9.17, 13.63], [4.31, 10.51, 13.63], [2.24, 5.62, 14.04], [5.04, 8.43, 14.04], [2.97, 7.7, 14.44], [0.16, 6.36, 14.44], [0.19, 9.17, 16.01], [3.0, 10.51, 16.01], [0.93, 5.62, 16.41], [3.73, 8.43, 16.41], [1.66, 7.7, 16.82], [4.47, 6.36, 16.82], [4.5, 9.17, 18.38], [1.69, 10.51, 18.38], [5.23, 5.62, 18.79], [2.43, 8.43, 18.79], [0.35, 7.7, 19.19], [3.16, 6.36, 19.19], [3.19, 9.17, 20.76], [0.38, 10.51, 20.76], [3.93, 5.62, 21.16], [1.12, 8.43, 21.16], [4.66, 7.7, 21.57], [1.85, 6.36, 21.57], [1.88, 9.17, 23.13], [4.69, 10.51, 23.13], [2.62, 5.62, 23.54], [5.42, 8.43, 23.54], [3.35, 7.68, 23.91], [0.55, 6.35, 23.97], [0.61, 9.16, 25.43], [3.4, 10.53, 25.45], [1.33, 5.6, 25.99], [4.12, 8.43, 25.85], [2.06, 7.69, 26.3], [4.85, 6.34, 26.38], [4.86, 9.26, 27.64], [2.0, 10.48, 27.77], [5.56, 5.68, 28.4], [2.77, 8.52, 28.18], [0.66, 7.81, 28.61], [3.65, 6.73, 29.07], [3.07, 7.72, 45.17], [0.43, 8.47, 45.22], [0.48, 0.43, 44.75], [3.42, 1.23, 44.74], [1.99, 5.46, 44.14], [4.71, 3.5, 43.81], [3.13, 9.97, 43.68], [4.7, 6.91, 43.11], [0.26, 9.69, 42.86], [1.84, 2.42, 42.81], [4.61, 0.94, 42.0], [0.59, 4.92, 41.89], [1.86, 7.65, 41.84], [3.35, 4.77, 41.24], [1.69, 11.05, 40.84], [4.43, 8.93, 40.57], [2.98, 2.2, 40.13], [0.22, 2.94, 39.98], [0.22, 6.08, 39.39], [2.98, 6.82, 39.25], [4.4, 0.08, 38.79], [1.61, 9.19, 38.52], [3.36, 4.22, 38.15], [1.75, 1.3, 37.7], [0.6, 4.06, 37.45], [4.56, 8.09, 37.35], [1.84, 6.54, 36.58], [0.19, 10.58, 36.47], [4.66, 2.1, 36.23], [3.05, 10.42, 35.77], [4.8, 5.45, 35.41], [2.0, 3.31, 35.14], [3.44, 7.79, 34.7], [0.6, 8.5, 34.64], [0.55, 0.56, 33.92], [3.39, 1.25, 33.72], [1.97, 5.7, 33.37], [4.84, 3.6, 33.12], [3.11, 9.85, 32.83], [4.61, 6.87, 32.23], [0.29, 9.61, 32.23], [1.74, 2.52, 31.72], [4.55, 1.14, 30.97], [0.63, 5.01, 30.96], [1.82, 7.61, 30.81], [3.49, 4.53, 30.24], [1.66, 10.95, 30.27], [4.38, 9.31, 30.07]], "largest_force_eV_per_A": 0.063}, "notes_on_the_results": {"warnings": ["The slab of FeP₂ carries a field, by which its levels are put 0.33 eV lower at the interface than in its middle. The values are less sure for that.", "Alone, the slab of FeP₂ has states deep in its gap, as a face that isn't fully reconstructed does. Its bare levels, the dipole and the work may therefore be far from a real surface's, and so may the line-up where the crystals hardly bond."]}, "run_times": ["structure search with the learned potential PET-MAD and D3 (168 atoms): 376 s on 16 vCPUs (AMD EPYC).", "r²SCAN+rVV10 potentials and edges of a bulk crystal in our DFT code (6 atoms): 7 s on 16 vCPUs (AMD EPYC).", "HSE06 band edges of a bulk crystal in our DFT code (6 atoms): 6 s on 16 vCPUs (AMD EPYC).", "r²SCAN+rVV10 relaxation of a slab in our DFT code, 7 runs (48 to 168 atoms): 147 to 1,860 s each on 16 vCPUs (Intel Xeon).", "r²SCAN+rVV10 single point of a slab in our DFT code, 3 runs (168 atoms): 328 to 353 s each on 60 vCPUs (AMD EPYC, Intel Xeon).", "r²SCAN+rVV10 single point of a slab in our DFT code, 4 runs (48 to 120 atoms): 59 to 285 s each on 16 vCPUs (Intel Xeon)."]}